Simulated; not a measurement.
{"property": "nucleation of a metal on a surface: a small cluster, flat against heaped", "metal": "W", "atoms": 4, "substrate": "Ag(111)", "series": ["W clusters on Ag(111), by the number of atoms", "Clusters of 4 atoms on Ag(111), by the metal", "Clusters of 4 W atoms, by the substrate"], "slab": "The slab was cut from the bulk crystal, and its lowest 32 atoms are held. Its cell has 64 atoms.", "method": "Plane-wave PAW DFT, with a dipole correction, a 3×3 k-mesh and 0.15 eV of Gaussian smearing, from which the energies are extrapolated to none. r²SCAN+rVV10 (cutoff 450 eV) chose the structures. RPBE (420 eV) and PBEsol (420 eV) relaxed those again wherever they give a value, with no wider search. Each of these has its own lattice constant. In the DFT code each final energy had a search for lower electronic states with collinear spins, which doesn't try every magnetic order. There is no spin–orbit, zero-point or thermal term, and no vibrations were calculated. The free atom is in each method's lowest state, which needn't be the real atom's.", "search": "The learned potentials PET-MAD-S v1.6.0 and PET-OMat-S v1.0.0 (with D3) relaxed 200 random, grown and altered starts, and any that split or came within 4.3 Å of its periodic image was dropped. r²SCAN+rVV10 at 450 eV on a 2×2 k-mesh shifted off Γ began to relax 11 of their low structures, and went on with 4, of which 3 had the full settings. A potential also chose some of the relaxations' steps, but every structure here ends on DFT's own forces (at most 0.06 eV/Å, or 0.08 in the other relaxed methods).", "definitions": "A cluster is heaped if an atom sits on top of others, or stands over 1.2 Å above one and clearly further from the slab, so an upright one counts. Any other is called flat, and can be tilted, puckered or even three-dimensional. Either may be a saddle. One under which a bond of the slab has parted counts apart, as reacted. Reactions, alloying and defects weren't searched for. But for their difference, the energies are of the lower of flat and heaped, and a positive binding is a gain.", "known_errors": "This method missed our own marks against measurements. In r²SCAN+rVV10, dimers' binding on metals had a median error of 47% (0.09 eV; always guessing the measured median gives 34%), too strong in 6 of 14, with the right sign in 10 of 11 changes over 0.1 eV. Lone atoms' binding, nearly all on metals, had a median error of 26% (0.53 eV; always guessing the measured median gives 15%), too strong in 21 of 26, with the right sign in 48 of 62 changes over 0.1 eV. Whether the flat cluster of six is the lower gave the observed wetting in 50 of 59 pairs, and wrongly said 'wets' in 9 and 'does not wet' in 0, while guessing that metals alone are wetted gets 50. No nitride, silica or passivated face was among these. A search of twice the effort from another seed, on 25 random pairs of this sort, ended over 0.1 eV lower for 8 of 129 structures and as much higher for 1 (by at most 1.2 eV, or 11% of that one's binding against free atoms). It found 6 forms that the first hadn't, and missed 3. With a denser mesh (and a metal one layer thicker) or a wider sheet, the binding per atom of 12 clusters of four against free atoms moved by at most 0.09 eV (2%). Heaped less flat moved by at most 0.11 eV (10% of its mean size), but for one case whose new search missed the lowest heap, by 2.0 eV.", "doubts": ["Some of these results are doubtful; see the notes after them."], "energies_eV": {"heaped less flat, for the whole cluster (positive if flat is lower)": {"r²SCAN+rVV10": 0.23, "RPBE": -0.13, "PBEsol": 0.27}, "binding per atom, against lone adatoms": {"r²SCAN+rVV10": 2.64, "RPBE": 2.76, "PBEsol": 3.19}, "binding of the last atom, against a lone adatom": {"r²SCAN+rVV10": 3.36, "RPBE": 3.47, "PBEsol": 3.88}, "energy per atom over the bulk metal": {"r²SCAN+rVV10": 3.37, "RPBE": 3.04, "PBEsol": 3.21}, "binding per atom, against free atoms": {"r²SCAN+rVV10": 4.98, "RPBE": 4.61, "PBEsol": 5.93}, "binding against two clusters, of 2 and 2 atoms": {"r²SCAN+rVV10": 4.22, "RPBE": 4.04, "PBEsol": 4.24}}, "agreement_on_the_sign": {"heaped less flat, for the whole cluster (positive if flat is lower)": "the methods disagree", "binding per atom, against lone adatoms": "all 3 methods agree"}, "structures_in_r²SCAN+rVV10": {"surface_cell_ang": [[11.53, 0.0], [5.77, 9.99]], "flat": {"shape": "planar", "raised_atoms": 0, "distances_between_neighbours_ang": [2.35, 2.35, 2.35, 2.35, 2.74], "each_atom's_nearest_in_the_slab_ang": ["Ag 2.77, Ag 2.78", "Ag 2.80, Ag 2.84, Ag 2.93", "Ag 2.81, Ag 2.88, Ag 2.89", "Ag 2.80, Ag 2.84, Ag 2.93"], "heights_over_the_clean_slab's_highest_atom_but_H_ang": [2.31, 2.21, 2.3, 2.21], "largest_move_of_a_slab_atom_but_H_ang": 0.2, "bader_charge_e": 0.78, "atoms'_Hirshfeld_moments_muB": [-0.5, 0.5, -0.5, 0.5], "moment_of_the_cell_muB": 0.1, "work_function_eV": 4.08, "binding_within_the_cluster_lifted_off_and_frozen_eV": 12.99, "binding_of_that_frozen_cluster_to_the_slab_eV": 6.95, "distance_to_its_periodic_image_ang": 8.4, "atoms_from_its_middle_ang": ["W 1.65 -0.96 0.05", "W 0.69 1.18 -0.04", "W -1.65 0.96 0.04", "W -0.69 -1.18 -0.05"], "nearest_slab_atoms_ang": ["Ag 0.89 -2.27 -2.27", "Ag 2.42 0.37 -2.26", "Ag -2.04 -2.24 -2.26", "Ag 0.92 2.89 -2.26", "Ag -0.53 0.31 -2.46", "Ag -3.41 0.30 -2.15", "Ag -1.95 2.81 -2.15", "Ag 3.73 -2.15 -2.15"]}, "heaped": {"shape": "three-dimensional", "raised_atoms": 1, "distances_between_neighbours_ang": [2.4, 2.4, 2.4, 2.46, 2.46, 2.46], "each_atom's_nearest_in_the_slab_ang": ["Ag 2.76, Ag 2.85, Ag 3.04, Ag 3.08", "Ag 4.52", "Ag 2.76, Ag 2.85, Ag 3.04, Ag 3.09", "Ag 2.76, Ag 2.85, Ag 3.04, Ag 3.08"], "heights_over_the_clean_slab's_highest_atom_but_H_ang": [2.17, 4.2, 2.17, 2.17], "largest_move_of_a_slab_atom_but_H_ang": 0.33, "bader_charge_e": 0.95, "atoms'_Hirshfeld_moments_muB": [0.0, 0.0, 0.0, 0.0], "moment_of_the_cell_muB": 0.0, "work_function_eV": 3.53, "binding_within_the_cluster_lifted_off_and_frozen_eV": 13.17, "binding_of_that_frozen_cluster_to_the_slab_eV": 6.53, "distance_to_its_periodic_image_ang": 9.5, "atoms_from_its_middle_ang": ["W 0.72 1.19 -0.51", "W 0.00 0.00 1.52", "W -1.39 0.03 -0.51", "W 0.67 -1.22 -0.51"], "nearest_slab_atoms_ang": ["Ag 1.49 2.60 -2.75", "Ag -2.99 -0.01 -2.75", "Ag 1.51 -2.59 -2.75", "Ag 0.00 0.00 -3.00", "Ag -1.40 2.44 -2.36", "Ag -1.41 -2.44 -2.36", "Ag 2.82 0.00 -2.36"]}}, "lone_adatom": {"binding_against_the_free_atom_eV": {"r²SCAN+rVV10": 2.35, "RPBE": 1.85, "PBEsol": 2.74}, "in_r²SCAN+rVV10": {"each_atom's_nearest_in_the_slab_ang": ["Ag 2.75, Ag 2.75, Ag 2.76"], "heights_over_the_clean_slab's_highest_atom_but_H_ang": [2.12], "largest_move_of_a_slab_atom_but_H_ang": 0.07, "bader_charge_e": 0.25, "atoms'_Hirshfeld_moments_muB": [4.4], "moment_of_the_cell_muB": 5.1, "work_function_eV": 4.18}}, "free_atom's_unpaired_electrons": {"r²SCAN+rVV10": 6.0, "RPBE": 6.0, "PBEsol": 6.0}, "bulk_metal_cohesive_energy_eV": {"r²SCAN+rVV10": 8.35, "RPBE": 7.65, "PBEsol": 9.14}, "clean_slab_in_r²SCAN+rVV10": {"work_function_eV": 4.53}, "other_runs": "Those of the lone adatom, the clean slab and the other references are in this pair's record of two atoms, and each smaller cluster's in its own.", "notes_on_the_results": {"doubts": ["With 3 W a reacted structure lies lower in r²SCAN+rVV10, so the intact ones that the energies use are only metastable."]}, "run_times": ["search for a cluster's structures on the learned potential PET-MAD-S v1.6.0 (68 atoms): 358 s on 8 vCPUs (AMD EPYC).", "search for a cluster's structures on the learned potential PET-OMat-S v1.0.0 (68 atoms): 274 s on 8 vCPUs (AMD EPYC).", "r²SCAN+rVV10 points of a first look at a cluster (first steps chosen on PET-MAD-S v1.6.0, corrected to them), in the DFT code, 6 runs (68 atoms): 333 to 1,538 s each on 8 vCPUs (AMD EPYC, Intel Xeon).", "r²SCAN+rVV10 points of a first look at a cluster (first steps chosen on PET-OMat-S v1.0.0, corrected to them), in the DFT code, 5 runs (68 atoms): 374 to 1,328 s each on 8 vCPUs (AMD EPYC, Intel Xeon).", "r²SCAN+rVV10 points that relax a cluster, with the search for lower states (first steps chosen on PET-OMat-S v1.0.0, corrected to them), in the DFT code (68 atoms): 1,595 s on 16 vCPUs (Intel Xeon).", "r²SCAN+rVV10 points that relax a cluster, with the search for lower states (first steps chosen on PET-MAD-S v1.6.0, corrected to them), in the DFT code, 2 runs (68 atoms): 577 to 1,194 s each on 16 vCPUs (AMD EPYC).", "RPBE points that relax a cluster, with the search for lower states (first steps chosen on PET-OMat-S v1.0.0, corrected to them), in the DFT code (68 atoms): 790 s on 16 vCPUs (AMD EPYC).", "PBEsol points that relax a cluster, with the search for lower states (first steps chosen on PET-OMat-S v1.0.0, corrected to them), in the DFT code (68 atoms): 348 s on 16 vCPUs (AMD EPYC).", "r²SCAN+rVV10 single points of a cluster lifted off its slab, with the search for lower states, in the DFT code, 2 runs (4 atoms): 326 to 540 s each on 8 vCPUs (AMD EPYC 9755).", "RPBE points that relax a cluster, with the search for lower states (first steps chosen on PET-MAD-S v1.6.0, corrected to them), in the DFT code (68 atoms): 507 s on 16 vCPUs (AMD EPYC).", "PBEsol points that relax a cluster, with the search for lower states (first steps chosen on PET-MAD-S v1.6.0, corrected to them), in the DFT code (68 atoms): 294 s on 16 vCPUs (AMD EPYC)."]}